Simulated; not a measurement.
{"material": "P-4m2 CdZnTe₂(001) [zincblende (100)] on Cmcm InBr(010)", "family": "junctions of semiconductors and insulators", "design": {"substrate": "InBr", "film": "CdZnTe2", "fit": 1}, "method": "One abrupt interface between two stoichiometric slabs in vacuum, at 0 K, with the film strained to the substrate. Indices are on the axes of each space group's standard setting. Each crystal was relaxed beforehand in r²SCAN+rVV10 in VASP. The learned potential PET-MAD ranked its faces and endings, and with D3 chose the arrangement, and but for magnetic metals and some other magnets set the film's thinning and inner displacements and each slab's far face, which DFT holds as they are. r²SCAN+rVV10 in our DFT code (PAW, 480 eV, dipole correction) relaxed up to 6 Å on each side of the interface, and the same atoms of each slab alone, for up to three pairs of endings. The values are those of the pair with the highest work of separation less the cost of its two cuts, which is the potential's less what the bare slabs gain in DFT. Band edges are those of the unstrained bulk crystals in HSE06, plus any spin–orbit shift from r²SCAN in VASP, lined up by the atoms' potentials in each slab's middle, and followed to the interface along any field there.", "check_against_measurements": {"summary": "The valence offsets were compared with published measurements on 103 pairs, whatever face was measured, and the conduction offsets on 40, many of them derived from measured gaps. They were 0.91 and 0.93 eV off (root mean square). Half of the valence offsets were within 0.38 eV, but 19 missed by over 1 eV, and the worst by 3.9 eV. Sorted afterwards, those with a face that is said to be made neutral by a partly filled plane, or with a warning of a field, did no better than predicting no change, and those with a gap of over 6 eV were about 1.2 eV off. The work and the dipole are unchecked. About a fifth of the library was added after this comparison: most of its magnets, ordered alloys and semimetals, every crystal of over 24 atoms, and those with Pr, Nd or a noble gas.", "properties": {"valence offset": {"bar": "missed, with a mean error in a change of 0.92 eV, against a bar of 0.35 and 1.76 for predicting no change", "least_change_taken_as_resolved": "0.95 eV"}, "conduction offset": {"bar": "missed, with a mean error in a change of 0.70 eV, against a bar of 0.35 and 1.42 for predicting no change", "least_change_taken_as_resolved": "0.95 eV"}}}, "warnings": ["Under this face, CdZnTe₂'s ordered cell has planes with unlike shares of Cd and Zn, where a random alloy's are alike. So its bare levels and the values belong to this ordering and ending, and needn't be the alloy's.", "CdZnTe₂ is a small ordered cell, which stands for a crystal whose mixed atoms are usually disordered. Its gap and band edges may differ from a random one's by a few tenths of an eV.", "Nothing tests how far the two crystals would react in time, or whether this interface could be grown. Other faces, endings or oxygen contents can give very different values."], "caution": "Some of these results are doubtful; see the notes after them.", "substrate": {"formula": "InBr", "space_group": "Cmcm", "lattice_lengths_A": [4.499, 12.216, 4.54], "face": "(010)", "cells_in_the_ending": 1, "outer_planes_before_relaxing": "In, Br at 0.6 Å, Br at 3.0 Å", "on_the_relaxed_bare_face": "each element's outermost atom lies at a depth of 0.0 Å for In and 0.6 Å for Br", "hse06_gap_eV": 1.31, "r2scan_rvv10_gap_without_spin_orbit_coupling_eV": 1.1, "spin_orbit_coupling_included": true, "bare_ionisation_energy_eV": 4.46, "bare_electron_affinity_eV": 3.16}, "film": {"formula": "CdZnTe2", "space_group": "P-4m2", "lattice_lengths_A": [4.431, 4.431, 6.381], "face": "(001)", "cells_in_the_ending": 2, "outer_planes_before_relaxing": "Zn, Te₂ at 1.5 Å", "on_the_relaxed_bare_face": "each element's outermost atom lies at a depth of 0.0 Å for Te, 0.0 Å for Zn and 1.8 Å for Cd", "note": "The lattice lengths are the unstrained crystal's, and the bare levels the strained film's.", "hse06_gap_eV": 1.53, "r2scan_rvv10_gap_without_spin_orbit_coupling_eV": 1.36, "spin_orbit_coupling_included": true, "bare_ionisation_energy_eV": 5.23, "bare_electron_affinity_eV": 3.7}, "fit": "2 cells of CdZnTe₂(001) on 2 of InBr(010), with [110] along [10-1], in 40.9 Å² and 64 atoms; the film is strained by +2.5% and +1.6% in the plane and −2.5% along its normal", "values": {"valence_offset_eV": -0.04, "conduction_offset_eV": 0.18, "work_of_separation_J_per_m2": 0.32, "shortest_distance_across_A": 2.67, "interface_dipole_eV": 0.73, "alignment": "between types I and II, as the two valence edges are nearly level"}, "standard_errors": {}, "definitions": {"valence_offset_eV": "The film's valence edge less the substrate's.", "conduction_offset_eV": "The film's conduction edge less the substrate's.", "work_of_separation_J_per_m2": "The energy to part the interface into two relaxed slabs, with the film still strained.", "shortest_distance_across_A": "The shortest distance between an atom of the substrate and one of the film.", "interface_dipole_eV": "How far joining raises the film's levels against the substrate's, from where a common vacuum level puts them."}, "search": ["the learned potential PET-MAD, with D3's dispersion, relaxed 32 placings, and has a work of separation of 0.31 J/m² for this one", "InBr ends, before relaxing and in one cell of its face, in In, Br at 0.6 Å, Br at 3.0 Å", "CdZnTe₂(001) is made neutral by a partly filled outer plane, and ends, before relaxing and in 2 cells of its face, in Zn, Te₂ at 1.5 Å", "CdZnTe₂'s indices are on its ordered cell's axes, and its (001) is the (100) face of its parent zincblende"], "other_endings": [], "bonding": "shortest distance across 2.67 Å (Zn–Br, the film's atom first); contacts within 1.17 times their covalent radii and 0.7 Å of both atoms' shortest: Zn–Br 2.4 per nm² at 2.67 Å", "structure": {"cell_A": [[4.499, 4.54, 0.0], [-4.499, 4.54, 0.0], [0.0, 0.0, 60.48]], "symbols": "In Br Br In In Br Br In In Br Br In In Br Br In In Br Br In In Br Br In In Br Br In In Br Br In Zn Te Te Cd Cd Te Te Zn Zn Te Te Cd Cd Te Te Zn Zn Te Te Cd Cd Te Te Zn Zn Te Te Cd Cd Te Te Zn", "substrate_atoms": 32, "positions_from_the_learned_potential_A": [[0.0, 7.94, 6.73], [-2.25, 5.68, 7.32], [0.0, 3.41, 9.73], [-2.25, 5.68, 10.31], [2.25, 3.4, 12.88], [0.0, 1.14, 13.47], [2.25, 3.4, 15.86], [0.0, 1.14, 16.46], [-0.0, 7.94, 18.99], [-2.25, 5.67, 19.58], [0.0, 3.4, 21.97], [-2.25, 5.67, 22.56], [2.21, 3.4, 25.1], [-0.01, 1.3, 25.68], [2.5, 3.4, 28.33], [0.01, 1.25, 28.78], [0.0, 3.4, 6.73], [2.25, 5.68, 7.32], [0.0, 7.95, 9.73], [2.25, 5.68, 10.31], [-2.25, 3.4, 12.88], [0.0, 5.67, 13.47], [-2.25, 3.4, 15.86], [0.0, 5.67, 16.46], [-0.0, 3.4, 18.99], [2.25, 5.67, 19.58], [0.0, 7.94, 21.97], [2.25, 5.67, 22.56], [-2.29, 3.4, 25.16], [-0.01, 5.5, 25.68], [-2.47, 3.4, 28.05], [0.02, 5.55, 28.78], [-2.24, 3.4, 53.74], [0.21, 3.39, 53.75], [-0.19, 7.93, 53.74], [0.01, 1.13, 52.01], [0.02, 5.66, 52.01], [2.26, 5.66, 50.3], [-2.24, 5.65, 50.3], [-2.24, 3.39, 48.9], [2.26, 3.39, 48.9], [0.01, 3.39, 47.46], [0.01, 7.93, 47.46], [0.02, 1.12, 45.79], [0.02, 5.66, 45.79], [2.27, 5.66, 44.09], [-2.23, 5.66, 44.09], [-2.24, 3.39, 42.68], [2.26, 3.39, 42.68], [0.01, 3.39, 41.24], [0.01, 7.93, 41.24], [0.02, 1.12, 39.57], [0.02, 5.66, 39.57], [2.27, 5.66, 37.87], [-2.23, 5.66, 37.87], [-2.24, 3.39, 36.46], [2.26, 3.39, 36.46], [0.01, 3.39, 35.03], [0.01, 7.93, 35.03], [0.03, 1.12, 33.35], [0.02, 5.65, 33.36], [2.27, 5.83, 31.61], [-2.22, 5.5, 31.61], [2.31, 3.4, 31.02]], "relaxed_positions_A": [[0.0, 7.94, 6.73], [-2.25, 5.68, 7.32], [0.0, 3.41, 9.73], [-2.25, 5.68, 10.31], [2.25, 3.4, 12.88], [0.0, 1.14, 13.47], [2.25, 3.4, 15.86], [0.0, 1.14, 16.46], [0.0, 7.94, 18.99], [-2.25, 5.67, 19.58], [0.0, 3.4, 21.97], [-2.25, 5.67, 22.56], [2.23, 3.4, 25.06], [-0.01, 1.3, 25.68], [2.52, 3.4, 28.34], [0.01, 1.28, 28.74], [0.0, 3.4, 6.73], [2.25, 5.68, 7.32], [0.0, 7.95, 9.73], [2.25, 5.68, 10.31], [-2.25, 3.4, 12.88], [0.0, 5.67, 13.47], [-2.25, 3.4, 15.86], [0.0, 5.67, 16.46], [0.0, 3.4, 18.99], [2.25, 5.67, 19.58], [0.0, 7.94, 21.97], [2.25, 5.67, 22.56], [-2.32, 3.4, 25.14], [-0.01, 5.51, 25.68], [-2.47, 3.4, 28.04], [0.01, 5.53, 28.74], [-2.23, 3.4, 53.74], [0.22, 3.4, 53.75], [-0.18, 7.94, 53.74], [0.02, 1.13, 52.01], [0.02, 5.67, 52.01], [2.27, 5.67, 50.3], [-2.23, 5.65, 50.3], [-2.23, 3.39, 48.9], [2.27, 3.39, 48.9], [0.02, 3.4, 47.46], [0.02, 7.94, 47.46], [0.02, 1.13, 45.79], [0.02, 5.67, 45.79], [2.27, 5.66, 44.1], [-2.23, 5.66, 44.1], [-2.23, 3.39, 42.68], [2.27, 3.39, 42.68], [0.02, 3.4, 41.24], [0.02, 7.94, 41.24], [0.02, 1.13, 39.57], [0.02, 5.67, 39.57], [2.27, 5.66, 37.88], [-2.23, 5.66, 37.88], [-2.23, 3.39, 36.46], [2.27, 3.39, 36.46], [0.02, 3.39, 35.03], [0.02, 7.93, 35.03], [0.02, 1.12, 33.36], [0.02, 5.66, 33.36], [2.27, 5.83, 31.63], [-2.23, 5.5, 31.62], [2.31, 3.39, 31.0]], "largest_force_eV_per_A": 0.039}, "notes_on_the_results": {"known_limit": "Our DFT code often warns that a k-mesh, which is shifted off Γ, lacks the crystal's symmetry. For 107 bulk crystals with that warning, the HSE06 gaps were within 0.1 eV of VASP's. Its effect on the slabs is untested. ", "warnings": ["CdZnTe₂'s bare levels, and so the dipole, are those of its partly filled plane, and may be far from a real surface's. So may the line-up, where the crystals hardly bond.", "Alone, the slab of CdZnTe₂ has rearranged, moving an atom of Zn by 1.4 Å. Its bare levels are that slab's, and the work is measured against it."]}, "run_times": ["structure search with the learned potential PET-MAD and D3 (64 atoms): 138 s on 16 vCPUs (AMD EPYC).", "r²SCAN+rVV10 potentials and edges of a bulk crystal in our DFT code, 2 runs (4 atoms): 5 to 7 s each on 16 vCPUs (AMD EPYC).", "HSE06 band edges of a bulk crystal in our DFT code, 2 runs (4 atoms): 8 s each on 16 vCPUs (AMD EPYC).", "r²SCAN+rVV10 relaxation of a slab in our DFT code, 3 runs (32 to 64 atoms): 55 to 189 s each on 16 vCPUs (Intel Xeon).", "r²SCAN+rVV10 single point of a slab in our DFT code, 3 runs (32 to 64 atoms): 22 to 107 s each on 16 vCPUs (AMD EPYC, Intel Xeon)."]}